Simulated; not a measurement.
{"series": "added HX (3.4 per nm², or 6 for each (1×1) cell of the unreconstructed face), on bare bixbyite In₂O₃(111)", "what_changes": "the halogen X", "about": "These values are gathered from the members' own records, and the series may have further members that aren't given here. A pair of members is compared in the methods that have both. The methods disagree on it if two put it in opposite orders, each by more than any stated margin, and it's otherwise too close to tell if one is within that margin. Signs are counted likewise. A percentage is null where the mean size is within the margin. Agreement between methods doesn't show that they're right.", "quantities": [{"quantity": "the mean energy of HX(g) → HX(surface, split or whole), in eV", "methods_and_checks": ["r²SCAN+rVV10, on the lowest structures that a search on learned potentials and DFT's relaxations found. A mean or a change counts from the starting surface. RPBE, rev-vdW-DF2 and HSE06 are single points on the r²SCAN+rVV10 structures and lattice, and of those only rev-vdW-DF2 has dispersion. The cell keeps the untreated lattice, so a modified layer can be strained. Energies have no zero-point, thermal or spin–orbit terms, and none is a barrier. These values haven't been checked against measurements."], "members": [{"member": "F", "note": "Back bonds broken in the cell: 3. Added atoms that lie beneath a neighbour, other than H on N, O or a halogen: 0. Still whole: 0 of the 6 HF. Formed, and still on the surface: 1 H₂O (1 bonded to an atom of the surface).", "r²SCAN+rVV10": -1.73, "RPBE": -1.03, "rev-vdW-DF2": -1.42, "HSE06": -1.43}, {"member": "Cl", "note": "The added atoms lie on the surface, and break none of its back bonds. Still whole: 0 of the 6 HCl.", "r²SCAN+rVV10": -2.1, "RPBE": -1.24, "rev-vdW-DF2": -1.78, "HSE06": -1.77}, {"member": "Br", "note": "The added atoms lie on the surface, and break none of its back bonds. Still whole: 0 of the 6 HBr.", "r²SCAN+rVV10": -2.3, "RPBE": -1.41, "rev-vdW-DF2": -1.98, "HSE06": -1.96}], "agreement": {"margin": 0.03, "all methods": {"on_each_member's_sign": {"agree": 3, "disagree": 0}, "on_each_pair's_order": {"agree": 3, "disagree": 0}}, "RPBE against r²SCAN+rVV10": {"on_each_member's_sign": {"agree": 3, "disagree": 0}, "on_each_pair's_order": {"agree": 3, "disagree": 0}, "mean_difference": 0.817, "mean_absolute_difference_as_percent_of_the_mean_size": 40.0, "mean_absolute_difference_in_changes_between_members_as_percent_of_their_mean_size": 33.3}, "rev-vdW-DF2 against r²SCAN+rVV10": {"on_each_member's_sign": {"agree": 3, "disagree": 0}, "on_each_pair's_order": {"agree": 3, "disagree": 0}, "mean_difference": 0.317, "mean_absolute_difference_as_percent_of_the_mean_size": 15.5, "mean_absolute_difference_in_changes_between_members_as_percent_of_their_mean_size": 1.8}, "HSE06 against r²SCAN+rVV10": {"on_each_member's_sign": {"agree": 3, "disagree": 0}, "on_each_pair's_order": {"agree": 3, "disagree": 0}, "mean_difference": 0.323, "mean_absolute_difference_as_percent_of_the_mean_size": 15.8, "mean_absolute_difference_in_changes_between_members_as_percent_of_their_mean_size": 7.0}}}, {"quantity": "the rise of the vacuum level over the slab's inside, in eV", "methods_and_checks": [{"for": ["F"], "about": "r²SCAN+rVV10, on the lowest structures that a search on learned potentials and DFT's relaxations found. A mean or a change counts from the starting surface. RPBE, rev-vdW-DF2 and HSE06 are single points on the r²SCAN+rVV10 structures and lattice, and of those only rev-vdW-DF2 has dispersion. The cell keeps the untreated lattice, so a modified layer can be strained. Energies have no zero-point, thermal or spin–orbit terms, and none is a barrier. These values haven't been checked against measurements. A rebuilt layer's shift of levels depends on the structure that its search ended in, which all the methods share. In 76 such layers a second search moved it by a mean 22% (0.24 eV) in r²SCAN+rVV10, and by up to 2 eV, with a change of sign. It moved 78 plain overlayers' shifts by a mean 4%, and seven of those by 0.05 to 0.5 eV."}, {"for": ["Cl", "Br"], "about": "r²SCAN+rVV10, on the lowest structures that a search on learned potentials and DFT's relaxations found. A mean or a change counts from the starting surface. RPBE, rev-vdW-DF2 and HSE06 are single points on the r²SCAN+rVV10 structures and lattice, and of those only rev-vdW-DF2 has dispersion. The cell keeps the untreated lattice, so a modified layer can be strained. Energies have no zero-point, thermal or spin–orbit terms, and none is a barrier. These values haven't been checked against measurements."}], "members": [{"member": "F", "r²SCAN+rVV10": 0.01, "RPBE": 0.04, "rev-vdW-DF2": 0.0, "HSE06": 0.06}, {"member": "Cl", "r²SCAN+rVV10": 0.54, "RPBE": 0.58, "rev-vdW-DF2": 0.46, "HSE06": 0.61}, {"member": "Br", "r²SCAN+rVV10": 0.87, "RPBE": 0.88, "rev-vdW-DF2": 0.74, "HSE06": 0.96}], "agreement": {"margin": 0.03, "all methods": {"on_each_member's_sign": {"agree": 2, "disagree": 0, "too_close_to_tell": 1}, "on_each_pair's_order": {"agree": 3, "disagree": 0}}, "RPBE against r²SCAN+rVV10": {"on_each_member's_sign": {"agree": 2, "disagree": 0, "too_close_to_tell": 1}, "on_each_pair's_order": {"agree": 3, "disagree": 0}, "mean_difference": 0.0267, "mean_absolute_difference_as_percent_of_the_mean_size": 5.6, "mean_absolute_difference_in_changes_between_members_as_percent_of_their_mean_size": 3.5}, "rev-vdW-DF2 against r²SCAN+rVV10": {"on_each_member's_sign": {"agree": 2, "disagree": 0, "too_close_to_tell": 1}, "on_each_pair's_order": {"agree": 3, "disagree": 0}, "mean_difference": -0.0733, "mean_absolute_difference_as_percent_of_the_mean_size": 15.5, "mean_absolute_difference_in_changes_between_members_as_percent_of_their_mean_size": 14.0}, "HSE06 against r²SCAN+rVV10": {"on_each_member's_sign": {"agree": 2, "disagree": 0, "too_close_to_tell": 1}, "on_each_pair's_order": {"agree": 3, "disagree": 0}, "mean_difference": 0.07, "mean_absolute_difference_as_percent_of_the_mean_size": 14.8, "mean_absolute_difference_in_changes_between_members_as_percent_of_their_mean_size": 4.7}}}, {"quantity": "the energy to take off InX₃(g), in eV", "methods_and_checks": ["r²SCAN+rVV10. Each value is one local removal from the lowest structure that a search found, with ligands from within 5 Å. What stays behind was only relaxed, so a value is an upper bound, and can jump by several eV between members with the atom that was within reach and how well its hole heals. All the methods share those structures, so their agreement doesn't make such a jump a trend in etching. None has been checked against a measurement. RPBE, rev-vdW-DF2 and HSE06 are single points on the r²SCAN+rVV10 structures and lattice, and of those only rev-vdW-DF2 has dispersion. The cell keeps the untreated lattice, so a modified layer can be strained. Energies have no zero-point, thermal or spin–orbit terms, and none is a barrier."], "members": [{"member": "F", "note": "Bonds cut: 5 In–O and 5 In–F. It had 1 of its 3 ligands, and took 2 from other atoms.", "r²SCAN+rVV10": 5.82, "RPBE": 2.94, "rev-vdW-DF2": 4.74, "HSE06": 4.49}, {"member": "Cl", "note": "Bonds cut: 5 In–O and 3 In–Cl. It had 1 of its 3 ligands, and took 2 from other atoms.", "r²SCAN+rVV10": 4.12, "RPBE": 1.33, "rev-vdW-DF2": 3.31, "HSE06": 2.71}, {"member": "Br", "note": "Bonds cut: 5 In–O and 5 In–Br. It had 1 of its 3 ligands, and took 2 from other atoms.", "r²SCAN+rVV10": 5.68, "RPBE": 2.51, "rev-vdW-DF2": 4.71, "HSE06": 4.04}], "agreement": {"margin": 0.03, "all methods": {"on_each_member's_sign": {"agree": 3, "disagree": 0}, "on_each_pair's_order": {"agree": 2, "disagree": 0, "too_close_to_tell": 1}}, "RPBE against r²SCAN+rVV10": {"on_each_member's_sign": {"agree": 3, "disagree": 0}, "on_each_pair's_order": {"agree": 3, "disagree": 0}, "mean_difference": -2.95, "mean_absolute_difference_as_percent_of_the_mean_size": 56.6, "mean_absolute_difference_in_changes_between_members_as_percent_of_their_mean_size": 22.4}, "rev-vdW-DF2 against r²SCAN+rVV10": {"on_each_member's_sign": {"agree": 3, "disagree": 0}, "on_each_pair's_order": {"agree": 2, "disagree": 0, "too_close_to_tell": 1}, "mean_difference": -0.953, "mean_absolute_difference_as_percent_of_the_mean_size": 18.3, "mean_absolute_difference_in_changes_between_members_as_percent_of_their_mean_size": 15.9}, "HSE06 against r²SCAN+rVV10": {"on_each_member's_sign": {"agree": 3, "disagree": 0}, "on_each_pair's_order": {"agree": 3, "disagree": 0}, "mean_difference": -1.46, "mean_absolute_difference_as_percent_of_the_mean_size": 28.0, "mean_absolute_difference_in_changes_between_members_as_percent_of_their_mean_size": 18.2}}}, {"quantity": "the energy to take off H₂O(g), in eV", "methods_and_checks": ["r²SCAN+rVV10. Each value is one local removal from the lowest structure that a search found, with ligands from within 5 Å. What stays behind was only relaxed, so a value is an upper bound, and can jump by several eV between members with the atom that was within reach and how well its hole heals. All the methods share those structures, so their agreement doesn't make such a jump a trend in etching. None has been checked against a measurement. RPBE, rev-vdW-DF2 and HSE06 are single points on the r²SCAN+rVV10 structures and lattice, and of those only rev-vdW-DF2 has dispersion. The cell keeps the untreated lattice, so a modified layer can be strained. Energies have no zero-point, thermal or spin–orbit terms, and none is a barrier."], "members": [{"member": "F", "note": "Bonds cut: 1 In–O. It had 2 of its 2 ligands already.", "r²SCAN+rVV10": 1.35, "RPBE": 0.69, "rev-vdW-DF2": 1.14, "HSE06": 1.13}, {"member": "Cl", "note": "Bonds cut: 3 In–O and 1 O–H. It had 1 of its 2 ligands, and took 1 from other atoms.", "r²SCAN+rVV10": 0.97, "RPBE": 0.2, "rev-vdW-DF2": 0.72, "HSE06": 0.66}, {"member": "Br", "note": "Bonds cut: 3 In–O and 1 O–H. It had 1 of its 2 ligands, and took 1 from other atoms.", "r²SCAN+rVV10": 0.83, "RPBE": 0.33, "rev-vdW-DF2": 0.7, "HSE06": 0.57}], "agreement": {"margin": 0.03, "all methods": {"on_each_member's_sign": {"agree": 3, "disagree": 0}, "on_each_pair's_order": {"agree": 2, "disagree": 1}}, "RPBE against r²SCAN+rVV10": {"on_each_member's_sign": {"agree": 3, "disagree": 0}, "on_each_pair's_order": {"agree": 2, "disagree": 1}, "mean_difference": -0.643, "mean_absolute_difference_as_percent_of_the_mean_size": 61.3, "mean_absolute_difference_in_changes_between_members_as_percent_of_their_mean_size": 51.9}, "rev-vdW-DF2 against r²SCAN+rVV10": {"on_each_member's_sign": {"agree": 3, "disagree": 0}, "on_each_pair's_order": {"agree": 2, "disagree": 0, "too_close_to_tell": 1}, "mean_difference": -0.197, "mean_absolute_difference_as_percent_of_the_mean_size": 18.7, "mean_absolute_difference_in_changes_between_members_as_percent_of_their_mean_size": 23.1}, "HSE06 against r²SCAN+rVV10": {"on_each_member's_sign": {"agree": 3, "disagree": 0}, "on_each_pair's_order": {"agree": 3, "disagree": 0}, "mean_difference": -0.263, "mean_absolute_difference_as_percent_of_the_mean_size": 25.1, "mean_absolute_difference_in_changes_between_members_as_percent_of_their_mean_size": 17.3}}}]}